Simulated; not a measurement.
{"series": "Adsorption of the methylaluminium chlorides on bare anatase TiO₂(001)", "what_changes": "the number of Cl", "about": "These values are gathered from the members' own records, and the series may have further members that aren't given here. A pair of members is compared in the methods that have both. The methods disagree on it if two put it in opposite orders, each by more than any stated margin, and it's otherwise too close to tell if one is within that margin. Signs are counted likewise. A percentage is null where the mean size is within the margin. Agreement between methods doesn't show that they're right.", "quantities": [{"quantity": "adsorption energy, in eV", "methods_and_checks": ["Plane-wave PAW DFT, with one adsorbate in a periodic slab's cell. A learned potential proposed the poses, r²SCAN+rVV10 relaxed the best, and the other functionals took its lowest structure, which they relaxed again on metals and left as it was elsewhere, so another form may be lower in them. Each value is for the lowest structure found in which the adsorbate stays whole, counted from the clean slab and the free adsorbate, and is negative for binding. A member that reacted in every start, or in effect in its lowest structure, is missing. Reactions weren't searched for and no barrier was calculated, so a member with no remark on a lower product may be only metastable too. Members can also differ in their cell, as each one's coverage shows, and unlike surfaces in their slab's thickness and in how fully they're ended."], "members": [{"member": "AlMe3", "note": "0.8 per nm²; C bonded to the surface's Ti at 2.15 Å, with 1 Ti–O bond of the slab opened; counted from a metastable form of the clean slab; counted from the monomer, though its vapour can be largely dimers; the search also met a lower product of a reaction, at -4.05 eV in r²SCAN+rVV10; its class is unchecked against measurements", "r²SCAN+rVV10": -2.48, "rev-vdW-DF2": -2.12, "RPBE-D3": -2.13, "HSE06-D3": -2.73, "ωB97M-V": -2.47}, {"member": "AlMe2Cl", "note": "0.8 per nm²; C bonded to the surface's Ti at 2.20 Å; counted from a metastable form of the clean slab; counted from the monomer, though its vapour can be largely dimers; the search also met a lower product of a reaction, at -4.09 eV in r²SCAN+rVV10; its class is unchecked against measurements", "r²SCAN+rVV10": -3.19, "rev-vdW-DF2": -2.54, "RPBE-D3": -2.31, "HSE06-D3": -3.35, "ωB97M-V": -3.11}, {"member": "AlCl3", "note": "0.8 per nm²; Cl bonded to the surface's Ti at 2.34 Å, with 2 Al–Cl bonds much stretched, with 2 Ti–O bonds of the slab opened; counted from a metastable form of the clean slab; counted from the monomer, though its vapour can be largely dimers; its class is unchecked against measurements; its own record has a doubt", "r²SCAN+rVV10": -4.49, "rev-vdW-DF2": -3.96, "RPBE-D3": -3.7, "HSE06-D3": -4.83, "ωB97M-V": -4.44}], "agreement": {"margin": 0.05, "all methods": {"on_each_member's_sign": {"agree": 3, "disagree": 0}, "on_each_pair's_order": {"agree": 3, "disagree": 0}}, "rev-vdW-DF2 against r²SCAN+rVV10": {"on_each_member's_sign": {"agree": 3, "disagree": 0}, "on_each_pair's_order": {"agree": 3, "disagree": 0}, "mean_difference": 0.513, "mean_absolute_difference_as_percent_of_the_mean_size": 15.2, "mean_absolute_difference_in_changes_between_members_as_percent_of_their_mean_size": 14.4}, "RPBE-D3 against r²SCAN+rVV10": {"on_each_member's_sign": {"agree": 3, "disagree": 0}, "on_each_pair's_order": {"agree": 3, "disagree": 0}, "mean_difference": 0.673, "mean_absolute_difference_as_percent_of_the_mean_size": 19.9, "mean_absolute_difference_in_changes_between_members_as_percent_of_their_mean_size": 26.4}, "HSE06-D3 against r²SCAN+rVV10": {"on_each_member's_sign": {"agree": 3, "disagree": 0}, "on_each_pair's_order": {"agree": 3, "disagree": 0}, "mean_difference": -0.25, "mean_absolute_difference_as_percent_of_the_mean_size": 7.4, "mean_absolute_difference_in_changes_between_members_as_percent_of_their_mean_size": 9.0}, "ωB97M-V against r²SCAN+rVV10": {"on_each_member's_sign": {"agree": 3, "disagree": 0}, "on_each_pair's_order": {"agree": 3, "disagree": 0}, "mean_difference": 0.0467, "mean_absolute_difference_as_percent_of_the_mean_size": 1.4, "mean_absolute_difference_in_changes_between_members_as_percent_of_their_mean_size": 3.5}}}]}